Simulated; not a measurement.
{"series": "Thermal ALD on CoSi(100) from CoCp(CO)2", "what_changes": "the co-reactant", "about": "These values are gathered from the members' own records, and the series may have further members that aren't given here. A pair of members is compared in the methods that have both. The methods disagree on it if two put it in opposite orders, each by more than any stated margin, and it's otherwise too close to tell if one is within that margin. Signs are counted likewise. A percentage is null where the mean size is within the margin. Agreement between methods doesn't show that they're right.", "quantities": [{"quantity": "the lowest temperature at which the film grows, limited or not, in K", "methods_and_checks": ["Our own mean-field simulations of thermal ALD on one face of the film, every 25 °C from 50 to 650 °C, with rate constants from plane-wave DFT: rev-vdW-DF2's structures and vibrations, and each functional's single points. Doses are 10 Pa of the precursor for 2 s and 100 Pa of each co-reactant for 10 s. optB88-vdW is close kin to rev-vdW-DF2, and RPBE has no dispersion, which can give a molecule a false barrier to landing. The model has only the film's own surface and buries free carbon only where a quantity says so, so it can miss the decomposition that ends a real window. It assumes that by-products never return, so that an uphill cycle can run, that a dose of Si or B limits itself, and that just one layer of a compound film can react in a cycle, and mixes freely. It also assumes that H and a co-reactant's own species don't crowd the precursor's, though in DFT's layers they do. Many windows rest on that, so a note gives rev-vdW-DF2's value with shared crowding where it differs. Each cycle has its own list of steps, whose choice can change a carbon-bearing precursor's growth hundreds of times, and decide whether there is any. A full layer can jam, since a step's products need their whole size in it, which can give a false lack of growth. Growth can be very sensitive to those sizes: making one residue 7% smaller cut one cycle's a hundredfold, and giving fragments that differ only in H their own sizes, in place of one, moved some onsets by over 200 K, in several functionals alike. Growth counts as the film's where it's near its composition, the precursor doesn't go on depositing with its residues, and no one foreign solid stays favoured, with over one atom a nm² of its foreign elements on the face, through all the doses (in unlimited growth, the precursor's) of the last cycle, or of most of the last ones where they swing. One usually is after some dose, so a real film may be impure. Growth doesn't count as self-limited where a longer dose of the precursor, or of a co-reactant with Al or Zn, was found to raise the deposit steeply, to several layers. All four functionals put every checked deposition from a halide, a carbonyl or RuO4 too far uphill, by about half of its enthalpy's mean size, so a lack of growth, or etching, may be false even where they agree. This model missed our pass mark against published processes (70% of each outcome right, and temperatures within 50 K, better than guessing their median and 75% in order). So did an earlier version, whose cases guided its changes. It ran at its own doses, on flat faces, and is fitted to no case, but wasn't built blind to any. Growth counted, self-limited or not, at any temperature that the paper tried, unless one foreign solid stayed favoured. The figures are rev-vdW-DF2's. Its new cases are too few for a pass. Of 6 processes that grew the metal, it grew it in 3, but all of those are just old cases with one more dose. In 6 that grew an oxide or a nitride, it grew no metal, but nothing else either. For 7 precursors, its temperatures of decomposition were a mean 219 K from the published ones (42% of the absolute temperature; +162 K with its sign), or 120 K (23%; +40 K) if their carbon can become graphite, against 85 K for guessing their median. Many of the published ones are only upper bounds, and one is disputed. On the old cases, which are no test of the changes, it grew the metal in 19 of the 24 that did (RPBE in 4, and rev-vdW-DF2 in 2 if every adsorbate crowds every other), and wrongly in 3 of the 11 that didn't. It was off by 78 K (16%; +58 K) in 18 lowest reported temperatures of growth, against 47 K for guessing, and by 267 K (50%; +255 K) in 8 of decomposition, or 126 K (24%; +37 K) with graphite, against 86 K. Temperatures outside 50 to 650 °C count as those ends, and without graphite 9 of the 15 precursors didn't decompose below 650 °C. Most of the processes that grew the metal burn the ligands of Ru, Rh or Ir, and none confirms the model's growth from a chloride, or of a silicide or an aluminide. The model also missed our pass mark on published processes for Co, Cu, Ni, Pt, W and four nitrides, with no silicide or aluminide among them. They were listed beforehand, but the model was then changed after runs on closely related cycles, and a few weren't calculated. In rev-vdW-DF2 it grew the metal in 13 of 15 that did (7 if every adsorbate crowds every other, and 4 in RPBE), though two of those were only a Cu precursor's own decomposition. The count stayed at 13 until more of nitrogen's steps were added, which made it 14, but that came after these results had been seen, so the gain is no test. It grew the metal in just 2 of 12 more that had been set aside as poorer tests. It grew a conducting nitride in 2 of 10 that did, and only from 450 °C. Of 28 that gave an oxide, another nitride or nothing, it wrongly grew the conductor in 11 (4 with that crowding), and nothing in 14. With O₂ or O₃ as the only co-reactant, all 12 processes of Co, Cu, Ni and W really gave oxides, but it gave the metal in 7. It was off by a mean 122 K (23% of the absolute temperature; +89 K with its sign) in 11 lowest reported temperatures of growth, most of all on the nitrides, against 79 K for guessing their median. In 11 temperatures of decomposition, many only bounds and none on Cu or Ni, it was off by 264 K (51%; +264 K), or 135 K (26%; +84 K) with graphite, against 66 K. Those figures count as 650 °C the 2 that didn't grow below that, and the 7 that didn't decompose (1 with graphite)."], "members": [{"member": "Si2Cl6 and then H2", "note": "None up to 923 K in optB88-vdW. With shared crowding, none. The cycles already deposit from 648 K in r²SCAN+rVV10 (solid SiC) and 548 K in optB88-vdW (solid SiC), and only the favouring of that solid keeps this from counting. How much of it would form wasn't calculated. At 300 °C rev-vdW-DF2 favours solid C after CoCp(CO)2, by 1.27 eV an atom; and C after Si2Cl6, by 1.41 eV an atom. The model keeps such atoms on top, for another dose to remove, so a real film may be less pure, or that solid. At 225 °C in RPBE the deposit's ratio of Si to Co is over an eighth off 1, so some or all of it is another silicide or the metal, though it counts as CoSi. Any metal from the precursor by itself grows at this compound face's rates, though it would soon cover the face, so such growth may be false. The precursor's carbon has no sink in the model's main runs, so any that stays shuts the face, and limits the growth by assumption. A lack of deposition by the precursor alone, or a window's upper end, is therefore no sign that it's stable. In the other limit, if its carbon can also become graphite with no barrier, which may be too easy, the precursor alone first goes on depositing at 425 °C in rev-vdW-DF2. Only bare C atoms and chains become graphite, so any other fragments can jam the face, and delay that by over 100 K. ", "rev-vdW-DF2": 573.0, "RPBE": 498.0}, {"member": "Si2H6", "note": "None up to 923 K in rev-vdW-DF2, r²SCAN+rVV10, optB88-vdW and RPBE. Any metal from the precursor by itself grows at this compound face's rates, though it would soon cover the face, so such growth may be false. The precursor's carbon has no sink in the model's main runs, so any that stays shuts the face, and limits the growth by assumption. A lack of deposition by the precursor alone, or a window's upper end, is therefore no sign that it's stable. In the other limit, if its carbon can also become graphite with no barrier, which may be too easy, the precursor alone first goes on depositing at 425 °C in rev-vdW-DF2. Only bare C atoms and chains become graphite, so any other fragments can jam the face, and delay that by over 100 K."}, {"member": "Si3H8", "note": "None up to 923 K in rev-vdW-DF2, r²SCAN+rVV10, optB88-vdW and RPBE. Any metal from the precursor by itself grows at this compound face's rates, though it would soon cover the face, so such growth may be false. The precursor's carbon has no sink in the model's main runs, so any that stays shuts the face, and limits the growth by assumption. A lack of deposition by the precursor alone, or a window's upper end, is therefore no sign that it's stable. In the other limit, if its carbon can also become graphite with no barrier, which may be too easy, the precursor alone first goes on depositing at 425 °C in rev-vdW-DF2. Only bare C atoms and chains become graphite, so any other fragments can jam the face, and delay that by over 100 K."}, {"member": "SiCl4 and then H2", "note": "None up to 923 K in rev-vdW-DF2, optB88-vdW and RPBE. The cycles already deposit from 573 K in rev-vdW-DF2 (solid SiC), 673 K in r²SCAN+rVV10 (solid SiC) and 548 K in optB88-vdW (solid SiC), and only the favouring of that solid keeps this from counting. How much of it would form wasn't calculated. At 425 °C in r²SCAN+rVV10 the deposit's ratio of Si to Co is over an eighth off 1, so some or all of it is another silicide or the metal, though it counts as CoSi. Any metal from the precursor by itself grows at this compound face's rates, though it would soon cover the face, so such growth may be false. The precursor's carbon has no sink in the model's main runs, so any that stays shuts the face, and limits the growth by assumption. A lack of deposition by the precursor alone, or a window's upper end, is therefore no sign that it's stable. In the other limit, if its carbon can also become graphite with no barrier, which may be too easy, the precursor alone first goes on depositing at 425 °C in rev-vdW-DF2. Only bare C atoms and chains become graphite, so any other fragments can jam the face, and delay that by over 100 K."}, {"member": "SiH2Cl2", "note": "None up to 923 K in rev-vdW-DF2, r²SCAN+rVV10, optB88-vdW and RPBE. Any metal from the precursor by itself grows at this compound face's rates, though it would soon cover the face, so such growth may be false. The precursor's carbon has no sink in the model's main runs, so any that stays shuts the face, and limits the growth by assumption. A lack of deposition by the precursor alone, or a window's upper end, is therefore no sign that it's stable. In the other limit, if its carbon can also become graphite with no barrier, which may be too easy, the precursor alone first goes on depositing at 425 °C in rev-vdW-DF2. Only bare C atoms and chains become graphite, so any other fragments can jam the face, and delay that by over 100 K. "}, {"member": "SiH2I2", "note": "None up to 923 K in rev-vdW-DF2, r²SCAN+rVV10, optB88-vdW and RPBE. Any metal from the precursor by itself grows at this compound face's rates, though it would soon cover the face, so such growth may be false. The precursor's carbon has no sink in the model's main runs, so any that stays shuts the face, and limits the growth by assumption. A lack of deposition by the precursor alone, or a window's upper end, is therefore no sign that it's stable. In the other limit, if its carbon can also become graphite with no barrier, which may be too easy, the precursor alone first goes on depositing at 425 °C in rev-vdW-DF2. Only bare C atoms and chains become graphite, so any other fragments can jam the face, and delay that by over 100 K. "}, {"member": "SiH3CH3", "note": "None up to 923 K in rev-vdW-DF2, r²SCAN+rVV10, optB88-vdW and RPBE. Any metal from the precursor by itself grows at this compound face's rates, though it would soon cover the face, so such growth may be false. The precursor's carbon has no sink in the model's main runs, so any that stays shuts the face, and limits the growth by assumption. A lack of deposition by the precursor alone, or a window's upper end, is therefore no sign that it's stable. In the other limit, if its carbon can also become graphite with no barrier, which may be too easy, the precursor alone first goes on depositing at 425 °C in rev-vdW-DF2. Only bare C atoms and chains become graphite, so any other fragments can jam the face, and delay that by over 100 K."}, {"member": "SiH3Cl", "note": "None up to 923 K in rev-vdW-DF2, r²SCAN+rVV10, optB88-vdW and RPBE. Any metal from the precursor by itself grows at this compound face's rates, though it would soon cover the face, so such growth may be false. The precursor's carbon has no sink in the model's main runs, so any that stays shuts the face, and limits the growth by assumption. A lack of deposition by the precursor alone, or a window's upper end, is therefore no sign that it's stable. In the other limit, if its carbon can also become graphite with no barrier, which may be too easy, the precursor alone first goes on depositing at 425 °C in rev-vdW-DF2. Only bare C atoms and chains become graphite, so any other fragments can jam the face, and delay that by over 100 K. "}, {"member": "SiH3N(CH3)2", "note": "None up to 923 K in rev-vdW-DF2, r²SCAN+rVV10, optB88-vdW and RPBE. Any metal from the precursor by itself grows at this compound face's rates, though it would soon cover the face, so such growth may be false. The precursor's carbon has no sink in the model's main runs, so any that stays shuts the face, and limits the growth by assumption. A lack of deposition by the precursor alone, or a window's upper end, is therefore no sign that it's stable. In the other limit, if its carbon can also become graphite with no barrier, which may be too easy, the precursor alone first goes on depositing at 425 °C in rev-vdW-DF2. Only bare C atoms and chains become graphite, so any other fragments can jam the face, and delay that by over 100 K."}, {"member": "SiH4", "note": "None up to 923 K in rev-vdW-DF2, r²SCAN+rVV10, optB88-vdW and RPBE. Any metal from the precursor by itself grows at this compound face's rates, though it would soon cover the face, so such growth may be false. The precursor's carbon has no sink in the model's main runs, so any that stays shuts the face, and limits the growth by assumption. A lack of deposition by the precursor alone, or a window's upper end, is therefore no sign that it's stable. In the other limit, if its carbon can also become graphite with no barrier, which may be too easy, the precursor alone first goes on depositing at 425 °C in rev-vdW-DF2. Only bare C atoms and chains become graphite, so any other fragments can jam the face, and delay that by over 100 K."}, {"member": "SiH4 and then H2", "note": "None up to 923 K in rev-vdW-DF2, r²SCAN+rVV10, optB88-vdW and RPBE. With shared crowding, 723 K. Any metal from the precursor by itself grows at this compound face's rates, though it would soon cover the face, so such growth may be false. The precursor's carbon has no sink in the model's main runs, so any that stays shuts the face, and limits the growth by assumption. A lack of deposition by the precursor alone, or a window's upper end, is therefore no sign that it's stable. In the other limit, if its carbon can also become graphite with no barrier, which may be too easy, the precursor alone first goes on depositing at 425 °C in rev-vdW-DF2. Only bare C atoms and chains become graphite, so any other fragments can jam the face, and delay that by over 100 K."}, {"member": "SiHCl3 and then H2", "note": "None up to 923 K in optB88-vdW. With shared crowding, none. The cycles already deposit from 573 K in rev-vdW-DF2 (solid SiC), 648 K in r²SCAN+rVV10 (solid SiC) and 423 K in RPBE (solid C), and only the favouring of that solid keeps this from counting. How much of it would form wasn't calculated. At 375 °C rev-vdW-DF2 favours solid C after CoCp(CO)2, by 1.26 eV an atom; and C after SiHCl3, by 0.86 eV an atom. The model keeps such atoms on top, for another dose to remove, so a real film may be less pure, or that solid. Any metal from the precursor by itself grows at this compound face's rates, though it would soon cover the face, so such growth may be false. The precursor's carbon has no sink in the model's main runs, so any that stays shuts the face, and limits the growth by assumption. A lack of deposition by the precursor alone, or a window's upper end, is therefore no sign that it's stable. In the other limit, if its carbon can also become graphite with no barrier, which may be too easy, the precursor alone first goes on depositing at 425 °C in rev-vdW-DF2. Only bare C atoms and chains become graphite, so any other fragments can jam the face, and delay that by over 100 K. Up to 400 °C the film is etched as CoCl2 in only some functionals (400 °C in RPBE), so that may be their error. In rev-vdW-DF2 at 150 °C a dose converts or removes nearly all of the main solid in the one layer within reach, so with a deeper reach it might go on.", "rev-vdW-DF2": 623.0, "RPBE": 448.0}]}, {"quantity": "the width of the film's window of self-limited growth up to 400 °C, in K (25 for each temperature in it)", "methods_and_checks": ["Our own mean-field simulations of thermal ALD on one face of the film, every 25 °C from 50 to 650 °C, with rate constants from plane-wave DFT: rev-vdW-DF2's structures and vibrations, and each functional's single points. Doses are 10 Pa of the precursor for 2 s and 100 Pa of each co-reactant for 10 s. optB88-vdW is close kin to rev-vdW-DF2, and RPBE has no dispersion, which can give a molecule a false barrier to landing. The model has only the film's own surface and buries free carbon only where a quantity says so, so it can miss the decomposition that ends a real window. It assumes that by-products never return, so that an uphill cycle can run, that a dose of Si or B limits itself, and that just one layer of a compound film can react in a cycle, and mixes freely. It also assumes that H and a co-reactant's own species don't crowd the precursor's, though in DFT's layers they do. Many windows rest on that, so a note gives rev-vdW-DF2's value with shared crowding where it differs. Each cycle has its own list of steps, whose choice can change a carbon-bearing precursor's growth hundreds of times, and decide whether there is any. A full layer can jam, since a step's products need their whole size in it, which can give a false lack of growth. Growth can be very sensitive to those sizes: making one residue 7% smaller cut one cycle's a hundredfold, and giving fragments that differ only in H their own sizes, in place of one, moved some onsets by over 200 K, in several functionals alike. Growth counts as the film's where it's near its composition, the precursor doesn't go on depositing with its residues, and no one foreign solid stays favoured, with over one atom a nm² of its foreign elements on the face, through all the doses (in unlimited growth, the precursor's) of the last cycle, or of most of the last ones where they swing. One usually is after some dose, so a real film may be impure. Growth doesn't count as self-limited where a longer dose of the precursor, or of a co-reactant with Al or Zn, was found to raise the deposit steeply, to several layers. All four functionals put every checked deposition from a halide, a carbonyl or RuO4 too far uphill, by about half of its enthalpy's mean size, so a lack of growth, or etching, may be false even where they agree. This model missed our pass mark against published processes (70% of each outcome right, and temperatures within 50 K, better than guessing their median and 75% in order). So did an earlier version, whose cases guided its changes. It ran at its own doses, on flat faces, and is fitted to no case, but wasn't built blind to any. Growth counted, self-limited or not, at any temperature that the paper tried, unless one foreign solid stayed favoured. The figures are rev-vdW-DF2's. Its new cases are too few for a pass. Of 6 processes that grew the metal, it grew it in 3, but all of those are just old cases with one more dose. In 6 that grew an oxide or a nitride, it grew no metal, but nothing else either. For 7 precursors, its temperatures of decomposition were a mean 219 K from the published ones (42% of the absolute temperature; +162 K with its sign), or 120 K (23%; +40 K) if their carbon can become graphite, against 85 K for guessing their median. Many of the published ones are only upper bounds, and one is disputed. On the old cases, which are no test of the changes, it grew the metal in 19 of the 24 that did (RPBE in 4, and rev-vdW-DF2 in 2 if every adsorbate crowds every other), and wrongly in 3 of the 11 that didn't. It was off by 78 K (16%; +58 K) in 18 lowest reported temperatures of growth, against 47 K for guessing, and by 267 K (50%; +255 K) in 8 of decomposition, or 126 K (24%; +37 K) with graphite, against 86 K. Temperatures outside 50 to 650 °C count as those ends, and without graphite 9 of the 15 precursors didn't decompose below 650 °C. Most of the processes that grew the metal burn the ligands of Ru, Rh or Ir, and none confirms the model's growth from a chloride, or of a silicide or an aluminide. The model also missed our pass mark on published processes for Co, Cu, Ni, Pt, W and four nitrides, with no silicide or aluminide among them. They were listed beforehand, but the model was then changed after runs on closely related cycles, and a few weren't calculated. In rev-vdW-DF2 it grew the metal in 13 of 15 that did (7 if every adsorbate crowds every other, and 4 in RPBE), though two of those were only a Cu precursor's own decomposition. The count stayed at 13 until more of nitrogen's steps were added, which made it 14, but that came after these results had been seen, so the gain is no test. It grew the metal in just 2 of 12 more that had been set aside as poorer tests. It grew a conducting nitride in 2 of 10 that did, and only from 450 °C. Of 28 that gave an oxide, another nitride or nothing, it wrongly grew the conductor in 11 (4 with that crowding), and nothing in 14. With O₂ or O₃ as the only co-reactant, all 12 processes of Co, Cu, Ni and W really gave oxides, but it gave the metal in 7. It was off by a mean 122 K (23% of the absolute temperature; +89 K with its sign) in 11 lowest reported temperatures of growth, most of all on the nitrides, against 79 K for guessing their median. In 11 temperatures of decomposition, many only bounds and none on Cu or Ni, it was off by 264 K (51%; +264 K), or 135 K (26%; +84 K) with graphite, against 66 K. Those figures count as 650 °C the 2 that didn't grow below that, and the 7 that didn't decompose (1 with graphite)."], "members": [{"member": "Si2Cl6 and then H2", "note": "With shared crowding, 0 K. At 300 °C rev-vdW-DF2 favours solid C after CoCp(CO)2, by 1.27 eV an atom; and C after Si2Cl6, by 1.41 eV an atom. The model keeps such atoms on top, for another dose to remove, so a real film may be less pure, or that solid. At 225 °C in RPBE the deposit's ratio of Si to Co is over an eighth off 1, so some or all of it is another silicide or the metal, though it counts as CoSi. Any metal from the precursor by itself grows at this compound face's rates, though it would soon cover the face, so such growth may be false. The precursor's carbon has no sink in the model's main runs, so any that stays shuts the face, and limits the growth by assumption. A lack of deposition by the precursor alone, or a window's upper end, is therefore no sign that it's stable. In the other limit, if its carbon can also become graphite with no barrier, which may be too easy, the precursor alone first goes on depositing at 425 °C in rev-vdW-DF2. Only bare C atoms and chains become graphite, so any other fragments can jam the face, and delay that by over 100 K. ", "rev-vdW-DF2": 25.0, "optB88-vdW": 0.0, "RPBE": 25.0}, {"member": "Si2H6", "note": "Any metal from the precursor by itself grows at this compound face's rates, though it would soon cover the face, so such growth may be false. The precursor's carbon has no sink in the model's main runs, so any that stays shuts the face, and limits the growth by assumption. A lack of deposition by the precursor alone, or a window's upper end, is therefore no sign that it's stable. In the other limit, if its carbon can also become graphite with no barrier, which may be too easy, the precursor alone first goes on depositing at 425 °C in rev-vdW-DF2. Only bare C atoms and chains become graphite, so any other fragments can jam the face, and delay that by over 100 K.", "rev-vdW-DF2": 0.0, "optB88-vdW": 0.0, "RPBE": 0.0}, {"member": "Si3H8", "note": "Any metal from the precursor by itself grows at this compound face's rates, though it would soon cover the face, so such growth may be false. The precursor's carbon has no sink in the model's main runs, so any that stays shuts the face, and limits the growth by assumption. A lack of deposition by the precursor alone, or a window's upper end, is therefore no sign that it's stable. In the other limit, if its carbon can also become graphite with no barrier, which may be too easy, the precursor alone first goes on depositing at 425 °C in rev-vdW-DF2. Only bare C atoms and chains become graphite, so any other fragments can jam the face, and delay that by over 100 K.", "rev-vdW-DF2": 0.0, "optB88-vdW": 0.0, "RPBE": 0.0}, {"member": "SiCl4 and then H2", "note": "At 425 °C in r²SCAN+rVV10 the deposit's ratio of Si to Co is over an eighth off 1, so some or all of it is another silicide or the metal, though it counts as CoSi. Any metal from the precursor by itself grows at this compound face's rates, though it would soon cover the face, so such growth may be false. The precursor's carbon has no sink in the model's main runs, so any that stays shuts the face, and limits the growth by assumption. A lack of deposition by the precursor alone, or a window's upper end, is therefore no sign that it's stable. In the other limit, if its carbon can also become graphite with no barrier, which may be too easy, the precursor alone first goes on depositing at 425 °C in rev-vdW-DF2. Only bare C atoms and chains become graphite, so any other fragments can jam the face, and delay that by over 100 K.", "rev-vdW-DF2": 0.0, "optB88-vdW": 0.0, "RPBE": 0.0}, {"member": "SiH2Cl2", "note": "Any metal from the precursor by itself grows at this compound face's rates, though it would soon cover the face, so such growth may be false. The precursor's carbon has no sink in the model's main runs, so any that stays shuts the face, and limits the growth by assumption. A lack of deposition by the precursor alone, or a window's upper end, is therefore no sign that it's stable. In the other limit, if its carbon can also become graphite with no barrier, which may be too easy, the precursor alone first goes on depositing at 425 °C in rev-vdW-DF2. Only bare C atoms and chains become graphite, so any other fragments can jam the face, and delay that by over 100 K. ", "rev-vdW-DF2": 0.0, "optB88-vdW": 0.0, "RPBE": 0.0}, {"member": "SiH2I2", "note": "Any metal from the precursor by itself grows at this compound face's rates, though it would soon cover the face, so such growth may be false. The precursor's carbon has no sink in the model's main runs, so any that stays shuts the face, and limits the growth by assumption. A lack of deposition by the precursor alone, or a window's upper end, is therefore no sign that it's stable. In the other limit, if its carbon can also become graphite with no barrier, which may be too easy, the precursor alone first goes on depositing at 425 °C in rev-vdW-DF2. Only bare C atoms and chains become graphite, so any other fragments can jam the face, and delay that by over 100 K. ", "rev-vdW-DF2": 0.0, "optB88-vdW": 0.0, "RPBE": 0.0}, {"member": "SiH3CH3", "note": "Any metal from the precursor by itself grows at this compound face's rates, though it would soon cover the face, so such growth may be false. The precursor's carbon has no sink in the model's main runs, so any that stays shuts the face, and limits the growth by assumption. A lack of deposition by the precursor alone, or a window's upper end, is therefore no sign that it's stable. In the other limit, if its carbon can also become graphite with no barrier, which may be too easy, the precursor alone first goes on depositing at 425 °C in rev-vdW-DF2. Only bare C atoms and chains become graphite, so any other fragments can jam the face, and delay that by over 100 K.", "rev-vdW-DF2": 0.0, "optB88-vdW": 0.0, "RPBE": 0.0}, {"member": "SiH3Cl", "note": "Any metal from the precursor by itself grows at this compound face's rates, though it would soon cover the face, so such growth may be false. The precursor's carbon has no sink in the model's main runs, so any that stays shuts the face, and limits the growth by assumption. A lack of deposition by the precursor alone, or a window's upper end, is therefore no sign that it's stable. In the other limit, if its carbon can also become graphite with no barrier, which may be too easy, the precursor alone first goes on depositing at 425 °C in rev-vdW-DF2. Only bare C atoms and chains become graphite, so any other fragments can jam the face, and delay that by over 100 K. ", "rev-vdW-DF2": 0.0, "optB88-vdW": 0.0, "RPBE": 0.0}, {"member": "SiH3N(CH3)2", "note": "Any metal from the precursor by itself grows at this compound face's rates, though it would soon cover the face, so such growth may be false. The precursor's carbon has no sink in the model's main runs, so any that stays shuts the face, and limits the growth by assumption. A lack of deposition by the precursor alone, or a window's upper end, is therefore no sign that it's stable. In the other limit, if its carbon can also become graphite with no barrier, which may be too easy, the precursor alone first goes on depositing at 425 °C in rev-vdW-DF2. Only bare C atoms and chains become graphite, so any other fragments can jam the face, and delay that by over 100 K.", "rev-vdW-DF2": 0.0, "optB88-vdW": 0.0, "RPBE": 0.0}, {"member": "SiH4", "note": "Any metal from the precursor by itself grows at this compound face's rates, though it would soon cover the face, so such growth may be false. The precursor's carbon has no sink in the model's main runs, so any that stays shuts the face, and limits the growth by assumption. A lack of deposition by the precursor alone, or a window's upper end, is therefore no sign that it's stable. In the other limit, if its carbon can also become graphite with no barrier, which may be too easy, the precursor alone first goes on depositing at 425 °C in rev-vdW-DF2. Only bare C atoms and chains become graphite, so any other fragments can jam the face, and delay that by over 100 K.", "rev-vdW-DF2": 0.0, "optB88-vdW": 0.0, "RPBE": 0.0}, {"member": "SiH4 and then H2", "note": "Any metal from the precursor by itself grows at this compound face's rates, though it would soon cover the face, so such growth may be false. The precursor's carbon has no sink in the model's main runs, so any that stays shuts the face, and limits the growth by assumption. A lack of deposition by the precursor alone, or a window's upper end, is therefore no sign that it's stable. In the other limit, if its carbon can also become graphite with no barrier, which may be too easy, the precursor alone first goes on depositing at 425 °C in rev-vdW-DF2. Only bare C atoms and chains become graphite, so any other fragments can jam the face, and delay that by over 100 K.", "rev-vdW-DF2": 0.0, "optB88-vdW": 0.0, "RPBE": 0.0}, {"member": "SiHCl3 and then H2", "note": "With shared crowding, 0 K. At 375 °C rev-vdW-DF2 favours solid C after CoCp(CO)2, by 1.26 eV an atom; and C after SiHCl3, by 0.86 eV an atom. The model keeps such atoms on top, for another dose to remove, so a real film may be less pure, or that solid. Any metal from the precursor by itself grows at this compound face's rates, though it would soon cover the face, so such growth may be false. The precursor's carbon has no sink in the model's main runs, so any that stays shuts the face, and limits the growth by assumption. A lack of deposition by the precursor alone, or a window's upper end, is therefore no sign that it's stable. In the other limit, if its carbon can also become graphite with no barrier, which may be too easy, the precursor alone first goes on depositing at 425 °C in rev-vdW-DF2. Only bare C atoms and chains become graphite, so any other fragments can jam the face, and delay that by over 100 K. Up to 400 °C the film is etched as CoCl2 in only some functionals (400 °C in RPBE), so that may be their error. In rev-vdW-DF2 at 150 °C a dose converts or removes nearly all of the main solid in the one layer within reach, so with a deeper reach it might go on.", "rev-vdW-DF2": 75.0, "optB88-vdW": 0.0, "RPBE": 100.0}]}]}